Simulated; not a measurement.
{"property": "energy of a planar fault in a random alloy", "host": "Ag", "host_structure": "fcc", "alloy": "none", "fault": "midpoint of the slip by 1/6[1 1 -2] on (1 1 1)", "series": ["The midpoint of the slip by 1/6[1 1 -2] on (1 1 1) in fcc Ag(1−x)Au(x)", "The midpoint of the slip by 1/6[1 1 -2] on (1 1 1) in fcc Ag(1−x)Pd(x)"], "definition": "The energy is the excess over the same cell before it slips, for each unit of area. The midpoint lies at or near the top of the slip's barrier. This is a pure end of the alloys' series, in their cell and settings, which are less converged than those of a pure crystal's own record.", "method": "r²SCAN, with plane waves and PAW, in a leaning periodic cell of 72 atoms with no vacuum, and one fault in its 14 Å. Its volume and atoms were relaxed. After each slip the atoms and the cell's height relaxed again, with each atomic plane's centre held sideways. The plane waves faded out smoothly about a cutoff of 420 eV, with Gaussian smearing of 0.2 eV, and energies are taken to zero width. It was relaxed on 3×3×2 k-points, and its energy is on 6×6×4. The DFT code's search for lower electronic states ran on each final structure, on the coarser mesh, and included magnetic ones. PBEsol and RPBE repeated it as single points on r²SCAN's structures, at 330 and 330 eV. The structures were scaled by 0.988 for PBEsol and 1.026 for RPBE, which brings the pure host to that functional's own volume. There is no spin–orbit coupling, and no vibration or temperature.", "known_errors": "The energy of slip hasn't been checked against measurements. Denser k-meshes moved three metallic alloys' energies by about 2 mJ/m² or less, which is up to a third of a small one. Six pure metals in this short cell were within 3 mJ/m² of their own records, which is 16% for Ag. Dilute cells from different seeds can be alike, and then understate the error. ", "fault_energy_mJ_per_m2": {"r2SCAN": 101, "PBEsol": 118, "RPBE": 82.6}, "agreement": "The methods agree on the sign. They span 35.4, or 35% of their mean size.", "at_the_fault_r2SCAN": {"on_the_coarser_mesh_mJ_per_m2": 116, "expansion_along_the_normal_ang": 0.08, "bonds_across_a_plane": {"Ag–Ag": {"count": 24.0, "mean_ang": 2.838}}}, "before_the_slip_r2SCAN": {"a_ang": 4.105, "a_over_the_host's": 1.0, "bonds_in_the_cell": {"Ag–Ag": {"count": 432.0, "mean_ang": 2.903}}, "mean_bader_charges_e": {"Ag": 0.0}, "cell_ang": [[8.708, -5.028, 0.0], [0.0, 10.055, 0.0], [0.0, 0.0, 14.22]], "atoms_ang": ["Ag 1.451 0.838 1.185", "Ag 2.903 3.352 1.185", "Ag 4.354 0.838 1.185", "Ag 5.805 3.352 1.185", "Ag 7.257 0.838 1.185", "Ag 0.000 8.379 1.185", "Ag 1.451 5.866 1.185", "Ag 2.903 -1.676 1.185", "Ag 4.354 5.866 1.185", "Ag 5.805 -1.676 1.185", "Ag 7.257 -4.190 1.185", "Ag 0.000 3.352 1.185", "Ag 2.903 1.676 3.555", "Ag 4.354 4.190 3.555", "Ag 5.805 1.676 3.555", "Ag 7.257 4.190 3.555", "Ag 0.000 6.703 3.555", "Ag 1.451 -0.838 3.555", "Ag 2.903 6.703 3.555", "Ag 4.354 -0.838 3.555", "Ag 5.805 -3.352 3.555", "Ag 7.257 -0.838 3.555", "Ag 0.000 1.676 3.555", "Ag 1.451 4.190 3.555", "Ag 0.000 0.000 5.925", "Ag 1.451 2.514 5.925", "Ag 2.903 0.000 5.925", "Ag 4.354 2.514 5.925", "Ag 5.805 0.000 5.925", "Ag 7.257 2.514 5.925", "Ag 0.000 5.028 5.925", "Ag 1.451 7.541 5.925", "Ag 2.903 5.028 5.925", "Ag 4.354 -2.514 5.925", "Ag 5.805 5.028 5.925", "Ag 7.257 -2.514 5.925", "Ag 1.451 0.838 8.295", "Ag 2.903 3.352 8.295", "Ag 4.354 0.838 8.295", "Ag 5.805 3.352 8.295", "Ag 7.257 0.838 8.295", "Ag 0.000 8.379 8.295", "Ag 1.451 5.866 8.295", "Ag 2.903 -1.676 8.295", "Ag 4.354 5.866 8.295", "Ag 5.805 -1.676 8.295", "Ag 7.257 -4.190 8.295", "Ag 0.000 3.352 8.295", "Ag 2.903 1.676 10.665", "Ag 4.354 4.190 10.665", "Ag 5.805 1.676 10.665", "Ag 7.257 4.190 10.665", "Ag 0.000 6.703 10.665", "Ag 1.451 -0.838 10.665", "Ag 2.903 6.703 10.665", "Ag 4.354 -0.838 10.665", "Ag 5.805 -3.352 10.665", "Ag 7.257 -0.838 10.665", "Ag 0.000 1.676 10.665", "Ag 1.451 4.190 10.665", "Ag 0.000 0.000 13.035", "Ag 1.451 2.514 13.035", "Ag 2.903 0.000 13.035", "Ag 4.354 2.514 13.035", "Ag 5.805 0.000 13.035", "Ag 7.257 2.514 13.035", "Ag 0.000 5.028 13.035", "Ag 1.451 7.541 13.035", "Ag 2.903 5.028 13.035", "Ag 4.354 -2.514 13.035", "Ag 5.805 5.028 13.035", "Ag 7.257 -2.514 13.035"]}, "run_times": ["r²SCAN relaxation of the perfect crystal, in the DFT code (1 atoms): 11 s on 8 vCPUs (AMD EPYC).", "r²SCAN relaxation and single point of the perfect alloy, in the DFT code (72 atoms): 274 s on 16 vCPUs (AMD EPYC).", "r²SCAN relaxation and single point of the alloy, slipped on one plane, in the DFT code (72 atoms): 564 s on 16 vCPUs (Intel Xeon).", "PBEsol search for the perfect crystal's volume, in the DFT code (1 atoms): 5 s on 8 vCPUs (AMD EPYC).", "PBEsol single points on r²SCAN's structures, in the DFT code, 2 runs (72 atoms): 67 to 318 s each on 16 vCPUs (AMD EPYC, Intel Xeon Platinum 8488C).", "RPBE search for the perfect crystal's volume, in the DFT code (1 atoms): 6 s on 8 vCPUs (AMD EPYC).", "RPBE single points on r²SCAN's structures, in the DFT code, 2 runs (72 atoms): 46 to 157 s each on 16 vCPUs (AMD EPYC, AMD EPYC 9755)."]}